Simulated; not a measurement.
{"material": "amorphous Si₇₆Y₂₄ oxide", "family": "silicate, aluminate and oxynitride glasses", "design": {"Al": 0, "Mg": 0, "Sr": 0, "La": 0, "Y": 24, "Sc": 0, "Ta": 0, "Ti": 0, "nitrogen": 0}, "nominal_atomic_percent": {"Si": 26.39, "Y": 8.33, "O": 65.28}, "method": "One small cell of this glass, which a learned potential quenched from the melt. r²SCAN in the DFT code relaxed the atoms without spin, in a cell whose volume the potential had set, and HSE06 was run on the result. A gap lies between a cell's highest filled and lowest empty levels at Γ, so tail and defect states count. The formation energy is from the elements' crystals and O₂ and N₂ molecules, with no correction. The quench is many orders of magnitude faster than any real melt's, and the glass has no hydrogen or pores, so a deposited film may be denser or lighter. This composition may crystallise or unmix when it is really melted.", "check_against_measurements": "None of these values has been checked against measurements.", "atoms_in_the_cell": {"O": 54, "Si": 21, "Y": 8}, "shows_crystalline_order": false, "formation_energy_ev_per_atom": -3.134, "r2scan_gap_ev": 4.929, "hse06_gap_ev": 6.048, "relaxation": {"converged": true, "steps": 17, "energy_change_ev": -0.137, "largest_force_left_ev_per_angstrom": 0.023}, "structure_from_the_learned_potential": {"cubic_cell_side_angstrom": 10.678, "positions_angstrom": {"O": [[3.929, 1.343, 4.674], [8.499, 10.167, 2.058], [7.697, 0.004, 8.46], [2.822, 7.701, 5.12], [3.706, 5.471, 0.908], [1.983, 0.075, 6.261], [7.925, 7.96, 5.34], [9.808, 5.977, 7.659], [8.643, 8.151, 8.43], [0.135, 4.073, 3.946], [6.212, 5.157, 7.537], [5.327, 0.59, 6.728], [9.389, 1.6, 0.844], [5.81, 7.376, 8.893], [1.722, 10.136, 9.839], [1.696, 2.474, 0.99], [0.156, 2.825, 6.379], [6.121, 5.295, 2.311], [0.486, 10.477, 1.53], [10.325, 6.971, 10.114], [10.16, 9.975, 7.68], [8.904, 5.674, 2.779], [0.947, 1.529, 4.208], [3.848, 8.781, 7.69], [7.517, 4.181, 4.236], [3.88, 6.151, 3.33], [3.335, 6.832, 9.537], [0.149, 9.506, 4.781], [5.437, 5.013, 9.995], [2.001, 8.457, 1.32], [7.926, 2.981, 6.704], [4.115, 3.529, 2.674], [7.953, 3.64, 1.511], [8.193, 2.901, 9.545], [6.964, 8.066, 2.698], [9.113, 2.133, 4.478], [10.257, 3.967, 0.105], [7.924, 5.851, 9.476], [0.798, 6.145, 2.383], [4.194, 5.49, 5.848], [0.697, 2.53, 9.065], [6.494, 1.914, 4.742], [4.958, 3.066, 6.591], [5.134, 1.052, 10.004], [3.728, 4.579, 8.298], [2.412, 10.12, 3.766], [10.588, 6.691, 4.641], [6.555, 9.949, 4.044], [5.321, 7.771, 4.925], [5.894, 10.334, 1.45], [9.446, 9.929, 10.286], [3.3, 0.105, 1.145], [4.506, 9.109, 10.274], [2.07, 4.59, 10.063]], "Si": [[3.75, 5.204, 9.874], [10.387, 5.587, 3.461], [4.749, 10.53, 0.295], [8.939, 9.749, 8.746], [1.278, 10.675, 4.794], [4.499, 5.025, 2.28], [4.336, 8.086, 9.029], [6.763, 8.304, 4.334], [4.745, 4.601, 7.062], [1.098, 3.3, 10.458], [4.049, 6.711, 4.826], [5.146, 1.756, 5.603], [7.585, 4.709, 2.69], [1.867, 9.966, 0.735], [10.6, 2.701, 4.804], [9.617, 0.03, 1.016], [6.986, 9.717, 2.445], [7.769, 2.821, 5.095], [6.372, 5.876, 9.004], [9.233, 6.722, 9.001], [8.884, 3.046, 0.335]], "Y": [[1.422, 8.066, 3.483], [2.884, 1.797, 2.713], [1.469, 6.553, 0.379], [1.142, 0.579, 8.175], [6.476, 1.667, 8.415], [9.617, 3.734, 7.94], [9.795, 8.013, 6.213], [3.969, 9.733, 5.778]]}}, "structure_relaxed_by_dft": {"cubic_cell_side_angstrom": 10.678, "positions_angstrom": {"O": [[3.873, 1.292, 4.699], [8.628, 9.968, 1.712], [7.557, 10.647, 8.59], [2.849, 7.711, 5.2], [3.633, 5.396, 0.972], [1.829, 0.05, 6.326], [7.85, 7.814, 5.237], [9.707, 6.006, 7.722], [8.606, 8.199, 8.493], [0.025, 4.007, 3.835], [6.33, 4.988, 7.694], [5.272, 0.683, 6.766], [9.436, 1.641, 0.921], [5.773, 7.3, 8.817], [1.892, 9.925, 9.838], [1.756, 2.491, 0.957], [0.086, 2.957, 6.308], [6.082, 5.223, 2.374], [0.595, 10.507, 1.424], [10.305, 7.043, 10.145], [9.972, 10.004, 7.464], [8.845, 5.706, 2.793], [0.879, 1.486, 4.224], [3.847, 8.8, 7.752], [7.56, 4.127, 4.254], [3.885, 6.181, 3.384], [3.338, 6.859, 9.629], [0.085, 9.429, 4.771], [5.408, 5.025, 10.104], [2.047, 8.4, 1.409], [7.892, 2.877, 6.715], [4.029, 3.535, 2.81], [7.965, 3.654, 1.511], [8.222, 2.884, 9.573], [6.935, 8.072, 2.575], [9.056, 2.027, 4.491], [10.298, 3.976, 0.089], [7.905, 5.911, 9.628], [0.759, 6.119, 2.396], [4.532, 5.729, 5.916], [0.708, 2.45, 9.067], [6.409, 1.921, 4.718], [4.885, 3.175, 6.481], [5.075, 1.095, 10.004], [3.783, 4.683, 8.289], [2.347, 10.09, 3.837], [10.564, 6.609, 4.676], [6.929, 10.01, 3.902], [5.282, 8.052, 4.763], [6.007, 10.413, 1.397], [9.758, 10.247, 9.988], [3.362, 0.07, 1.185], [4.62, 9.088, 10.307], [2.068, 4.592, 10.013]], "Si": [[3.737, 5.217, 9.912], [10.332, 5.559, 3.45], [4.805, 10.545, 0.293], [8.881, 9.811, 8.657], [1.18, 10.63, 4.83], [4.446, 5.003, 2.346], [4.352, 8.076, 9.066], [6.805, 8.378, 4.206], [4.842, 4.668, 7.079], [1.124, 3.28, 10.422], [4.143, 6.836, 4.835], [5.071, 1.805, 5.601], [7.572, 4.681, 2.716], [1.979, 9.875, 0.746], [10.518, 2.675, 4.761], [9.758, 0.081, 0.865], [7.134, 9.696, 2.284], [7.728, 2.744, 5.101], [6.379, 5.832, 9.1], [9.185, 6.769, 9.072], [8.919, 3.067, 0.352]], "Y": [[1.436, 7.992, 3.566], [2.832, 1.785, 2.739], [1.428, 6.542, 0.4], [1.016, 0.406, 8.32], [6.457, 1.717, 8.457], [9.59, 3.735, 7.906], [9.68, 7.954, 6.181], [3.864, 9.802, 5.869]]}}, "run_times": ["a learned potential's quench at 7 K/ps in LAMMPS, 4 melts to a run, 4 runs (398 to 403 atoms): 3,924 to 4,207 s each on 4 vCPUs (AMD EPYC).", "a learned potential's quench of 6 small cells in LAMMPS (78 atoms): 181 s on 4 vCPUs (Intel Xeon).", "r²SCAN relaxation, 6 runs (78 to 83 atoms): 26 to 150 s each on 16 vCPUs (AMD EPYC, Intel Xeon).", "r²SCAN single point, 6 runs (78 to 83 atoms): 6 to 22 s each on 16 vCPUs (Intel Xeon).", "HSE06 single point, 6 runs (78 to 83 atoms): 20 to 28 s each on 16 vCPUs (Intel Xeon)."]}